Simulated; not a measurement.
{"series": "Interstitials diffusing along the Σ3 (111)[1-10] symmetric tilt boundary of RuAl (CsCl type)", "what_changes": "the moving element", "about": "These values are gathered from the members' own records, and the series may have further members that aren't given here. A pair of members is compared in the methods that have both. The methods disagree on it if two put it in opposite orders, each by more than any stated margin, and it's otherwise too close to tell if one is within that margin. Signs are counted likewise. A percentage is null where the mean size is within the margin. Agreement between methods doesn't show that they're right.", "quantities": [{"quantity": "migration barrier in the easiest direction, in eV", "methods_and_checks": ["r²SCAN forms and saddles in the DFT code, from a learned potential's search, with the other methods as single points on those structures, scaled to their own lattices. They're at 0 K, with one defect in a small periodic cell. Each migration barrier counts from the lowest state in its own cell, so a boundary that binds the mover can have a higher one than the crystal and still carry more. A migration barrier leaves out the cost of forming the defect. Antisites weren't sought beside a guest, while one of the host's own defects stands for any small group that was found with that atom less or more. Too few measurements could be compared to pass or fail our migration barriers in conducting compounds. The mean error of r²SCAN was 1.56 eV for 3 loosely measured activation energies of guests in films of TiN (205% of their size, with all of ours too high). Such measurements disagree widely, and a film may have open gaps between its grains."], "members": [{"member": "H as an interstitial", "r²SCAN": 0.31, "PBEsol": 0.31, "RPBE": 0.29}, {"member": "B as an interstitial", "note": "For B as an interstitial, at the boundary: its lowest form also has Al of the clean cell over 0.7 Å from any site, as when the guest pushes an atom aside or takes its place. Its routes don't pass that form, so its barriers assume equilibrium between the forms, and leaving it may take more.", "r²SCAN": 0.91, "PBEsol": 0.96, "RPBE": 0.79}, {"member": "C as an interstitial", "r²SCAN": 1.0, "PBEsol": 1.06, "RPBE": 0.94}, {"member": "N as an interstitial", "r²SCAN": 1.28, "PBEsol": 1.12, "RPBE": 0.89}, {"member": "O as an interstitial", "r²SCAN": 1.29, "PBEsol": 1.3, "RPBE": 1.14}, {"member": "F as an interstitial", "r²SCAN": 1.57, "PBEsol": 1.67, "RPBE": 1.48}, {"member": "the Al interstitial", "note": "At the boundary its lowest form is Al on Ru, Al on Ru and what that has displaced, which in r²SCAN is 0.46 eV under the lowest listed one with no antisite. In the perfect crystal its lowest form is Al on Ru and what that has displaced, which in r²SCAN is 0.44 eV under the lowest listed one with no antisite. For the Al interstitial, at the boundary: its lowest form has an atom on another element's site, and might come apart.", "r²SCAN": 1.91, "PBEsol": 1.8, "RPBE": 1.66}, {"member": "the Ru interstitial", "r²SCAN": 2.02, "PBEsol": 2.08, "RPBE": 1.88}], "agreement": {"margin": 0.05, "all methods": {"on_each_member's_sign": {"agree": 8, "disagree": 0}, "on_each_pair's_order": {"agree": 26, "disagree": 0, "too_close_to_tell": 2}}, "PBEsol against r²SCAN": {"on_each_member's_sign": {"agree": 8, "disagree": 0}, "on_each_pair's_order": {"agree": 27, "disagree": 0, "too_close_to_tell": 1}, "mean_difference": 0.00125, "mean_absolute_difference_as_percent_of_the_mean_size": 5.3, "mean_absolute_difference_in_changes_between_members_as_percent_of_their_mean_size": 15.5}, "RPBE against r²SCAN": {"on_each_member's_sign": {"agree": 8, "disagree": 0}, "on_each_pair's_order": {"agree": 26, "disagree": 0, "too_close_to_tell": 2}, "mean_difference": -0.153, "mean_absolute_difference_as_percent_of_the_mean_size": 11.9, "mean_absolute_difference_in_changes_between_members_as_percent_of_their_mean_size": 20.0}}}, {"quantity": "segregation energy of the lowest state, in eV (negative where it's bound)", "methods_and_checks": [{"for": ["H as an interstitial", "B as an interstitial", "C as an interstitial", "N as an interstitial", "O as an interstitial", "F as an interstitial", "the Ru interstitial"], "about": "r²SCAN forms and saddles in the DFT code, from a learned potential's search, with the other methods as single points on those structures, scaled to their own lattices. They're at 0 K, with one defect in a small periodic cell. Each migration barrier counts from the lowest state in its own cell, so a boundary that binds the mover can have a higher one than the crystal and still carry more. A migration barrier leaves out the cost of forming the defect. Antisites weren't sought beside a guest, while one of the host's own defects stands for any small group that was found with that atom less or more. Too few measurements could be compared to pass or fail our migration barriers in conducting compounds. The mean error of r²SCAN was 1.56 eV for 3 loosely measured activation energies of guests in films of TiN (205% of their size, with all of ours too high). Such measurements disagree widely, and a film may have open gaps between its grains."}, {"for": ["the Al interstitial"], "about": "r²SCAN forms and saddles in the DFT code, from a learned potential's search, with the other methods as single points on those structures, scaled to their own lattices. They're at 0 K, with one defect in a small periodic cell. Each migration barrier counts from the lowest state in its own cell, so a boundary that binds the mover can have a higher one than the crystal and still carry more. A migration barrier leaves out the cost of forming the defect. Antisites weren't sought beside a guest, while one of the host's own defects stands for any small group that was found with that atom less or more. Too few measurements could be compared to pass or fail our migration barriers in conducting compounds. The mean error of r²SCAN was 1.56 eV for 3 loosely measured activation energies of guests in films of TiN (205% of their size, with all of ours too high). Such measurements disagree widely, and a film may have open gaps between its grains. The perfect crystal's energy, from which a segregation energy counts, is corrected to a cell of 432 sites, by r²SCAN's change there, in every method. "}], "members": [{"member": "H as an interstitial", "r²SCAN": -0.04, "PBEsol": -0.1, "RPBE": -0.06}, {"member": "B as an interstitial", "note": "For B as an interstitial, at the boundary: its lowest form also has Al of the clean cell over 0.7 Å from any site, as when the guest pushes an atom aside or takes its place. Its routes don't pass that form, so its barriers assume equilibrium between the forms, and leaving it may take more.", "r²SCAN": -0.12, "PBEsol": -0.25, "RPBE": -0.09}, {"member": "C as an interstitial", "r²SCAN": 0.38, "PBEsol": 0.27, "RPBE": 0.33}, {"member": "N as an interstitial", "r²SCAN": 0.15, "PBEsol": 0.12, "RPBE": 0.13}, {"member": "O as an interstitial", "r²SCAN": -0.61, "PBEsol": -0.89, "RPBE": -0.84}, {"member": "F as an interstitial", "r²SCAN": -2.39, "PBEsol": -2.62, "RPBE": -2.42}, {"member": "the Al interstitial", "note": "At the boundary its lowest form is Al on Ru, Al on Ru and what that has displaced, which in r²SCAN is 0.46 eV under the lowest listed one with no antisite. In the perfect crystal its lowest form is Al on Ru and what that has displaced, which in r²SCAN is 0.44 eV under the lowest listed one with no antisite. For the Al interstitial, at the boundary: its lowest form has an atom on another element's site, and might come apart. For the Al interstitial, in the perfect crystal: its lowest form has an atom on another element's site, and might come apart. For the Al interstitial, in the perfect crystal: its route in any direction passes a form with an atom on another element's site, and such routes weren't sought systematically.", "r²SCAN": -3.81, "PBEsol": -4.22, "RPBE": -3.73}, {"member": "the Ru interstitial", "r²SCAN": -3.92, "PBEsol": -4.44, "RPBE": -3.92}], "agreement": {"margin": 0.05, "all methods": {"on_each_member's_sign": {"agree": 7, "disagree": 0, "too_close_to_tell": 1}, "on_each_pair's_order": {"agree": 27, "disagree": 0, "too_close_to_tell": 1}}, "PBEsol against r²SCAN": {"on_each_member's_sign": {"agree": 7, "disagree": 0, "too_close_to_tell": 1}, "on_each_pair's_order": {"agree": 28, "disagree": 0}, "mean_difference": -0.221, "mean_absolute_difference_as_percent_of_the_mean_size": 15.5, "mean_absolute_difference_in_changes_between_members_as_percent_of_their_mean_size": 10.1}, "RPBE against r²SCAN": {"on_each_member's_sign": {"agree": 7, "disagree": 0, "too_close_to_tell": 1}, "on_each_pair's_order": {"agree": 27, "disagree": 0, "too_close_to_tell": 1}, "mean_difference": -0.03, "mean_absolute_difference_as_percent_of_the_mean_size": 4.0, "mean_absolute_difference_in_changes_between_members_as_percent_of_their_mean_size": 4.6}}}, {"quantity": "migration barrier in the easiest direction less the perfect crystal's, in eV", "methods_and_checks": ["r²SCAN forms and saddles in the DFT code, from a learned potential's search, with the other methods as single points on those structures, scaled to their own lattices. They're at 0 K, with one defect in a small periodic cell. Each migration barrier counts from the lowest state in its own cell, so a boundary that binds the mover can have a higher one than the crystal and still carry more. A migration barrier leaves out the cost of forming the defect. Antisites weren't sought beside a guest, while one of the host's own defects stands for any small group that was found with that atom less or more. Too few measurements could be compared to pass or fail our migration barriers in conducting compounds. The mean error of r²SCAN was 1.56 eV for 3 loosely measured activation energies of guests in films of TiN (205% of their size, with all of ours too high). Such measurements disagree widely, and a film may have open gaps between its grains."], "members": [{"member": "H as an interstitial", "r²SCAN": 0.11, "PBEsol": 0.13, "RPBE": 0.1}, {"member": "B as an interstitial", "note": "For B as an interstitial, at the boundary: its lowest form also has Al of the clean cell over 0.7 Å from any site, as when the guest pushes an atom aside or takes its place. Its routes don't pass that form, so its barriers assume equilibrium between the forms, and leaving it may take more.", "r²SCAN": -0.47, "PBEsol": -0.41, "RPBE": -0.5}, {"member": "C as an interstitial", "r²SCAN": -0.72, "PBEsol": -0.67, "RPBE": -0.61}, {"member": "N as an interstitial", "r²SCAN": -0.69, "PBEsol": -0.68, "RPBE": -0.75}, {"member": "O as an interstitial", "r²SCAN": -0.31, "PBEsol": -0.08, "RPBE": -0.12}, {"member": "F as an interstitial", "r²SCAN": 1.45, "PBEsol": 1.55, "RPBE": 1.38}, {"member": "the Al interstitial", "note": "At the boundary its lowest form is Al on Ru, Al on Ru and what that has displaced, which in r²SCAN is 0.46 eV under the lowest listed one with no antisite. In the perfect crystal its lowest form is Al on Ru and what that has displaced, which in r²SCAN is 0.44 eV under the lowest listed one with no antisite. For the Al interstitial, at the boundary: its lowest form has an atom on another element's site, and might come apart. For the Al interstitial, in the perfect crystal: its lowest form has an atom on another element's site, and might come apart. For the Al interstitial, in the perfect crystal: its route in any direction passes a form with an atom on another element's site, and such routes weren't sought systematically.", "r²SCAN": 1.37, "PBEsol": 1.46, "RPBE": 1.28}, {"member": "the Ru interstitial", "r²SCAN": 1.94, "PBEsol": 2.01, "RPBE": 1.82}], "agreement": {"margin": 0.05, "all methods": {"on_each_member's_sign": {"agree": 8, "disagree": 0}, "on_each_pair's_order": {"agree": 27, "disagree": 0, "too_close_to_tell": 1}}, "PBEsol against r²SCAN": {"on_each_member's_sign": {"agree": 8, "disagree": 0}, "on_each_pair's_order": {"agree": 27, "disagree": 0, "too_close_to_tell": 1}, "mean_difference": 0.0787, "mean_absolute_difference_as_percent_of_the_mean_size": 8.9, "mean_absolute_difference_in_changes_between_members_as_percent_of_their_mean_size": 5.9}, "RPBE against r²SCAN": {"on_each_member's_sign": {"agree": 8, "disagree": 0}, "on_each_pair's_order": {"agree": 27, "disagree": 0, "too_close_to_tell": 1}, "mean_difference": -0.01, "mean_absolute_difference_as_percent_of_the_mean_size": 9.6, "mean_absolute_difference_in_changes_between_members_as_percent_of_their_mean_size": 9.6}}}, {"quantity": "activation energy of that mover's dilute flux in the easiest direction less the perfect crystal's, in eV (with the segregation energy counted)", "methods_and_checks": [{"for": ["H as an interstitial", "B as an interstitial", "C as an interstitial", "N as an interstitial", "O as an interstitial", "F as an interstitial", "the Ru interstitial"], "about": "r²SCAN forms and saddles in the DFT code, from a learned potential's search, with the other methods as single points on those structures, scaled to their own lattices. They're at 0 K, with one defect in a small periodic cell. Each migration barrier counts from the lowest state in its own cell, so a boundary that binds the mover can have a higher one than the crystal and still carry more. A migration barrier leaves out the cost of forming the defect. Antisites weren't sought beside a guest, while one of the host's own defects stands for any small group that was found with that atom less or more. Too few measurements could be compared to pass or fail our migration barriers in conducting compounds. The mean error of r²SCAN was 1.56 eV for 3 loosely measured activation energies of guests in films of TiN (205% of their size, with all of ours too high). Such measurements disagree widely, and a film may have open gaps between its grains."}, {"for": ["the Al interstitial"], "about": "r²SCAN forms and saddles in the DFT code, from a learned potential's search, with the other methods as single points on those structures, scaled to their own lattices. They're at 0 K, with one defect in a small periodic cell. Each migration barrier counts from the lowest state in its own cell, so a boundary that binds the mover can have a higher one than the crystal and still carry more. A migration barrier leaves out the cost of forming the defect. Antisites weren't sought beside a guest, while one of the host's own defects stands for any small group that was found with that atom less or more. Too few measurements could be compared to pass or fail our migration barriers in conducting compounds. The mean error of r²SCAN was 1.56 eV for 3 loosely measured activation energies of guests in films of TiN (205% of their size, with all of ours too high). Such measurements disagree widely, and a film may have open gaps between its grains. The perfect crystal's energy, from which a segregation energy counts, is corrected to a cell of 432 sites, by r²SCAN's change there, in every method. "}], "members": [{"member": "H as an interstitial", "r²SCAN": 0.08, "PBEsol": 0.02, "RPBE": 0.05}, {"member": "B as an interstitial", "note": "For B as an interstitial, at the boundary: its lowest form also has Al of the clean cell over 0.7 Å from any site, as when the guest pushes an atom aside or takes its place. Its routes don't pass that form, so its barriers assume equilibrium between the forms, and leaving it may take more.", "r²SCAN": -0.59, "PBEsol": -0.66, "RPBE": -0.6}, {"member": "C as an interstitial", "r²SCAN": -0.34, "PBEsol": -0.4, "RPBE": -0.28}, {"member": "N as an interstitial", "r²SCAN": -0.54, "PBEsol": -0.56, "RPBE": -0.61}, {"member": "O as an interstitial", "r²SCAN": -0.92, "PBEsol": -0.97, "RPBE": -0.96}, {"member": "F as an interstitial", "r²SCAN": -0.94, "PBEsol": -1.07, "RPBE": -1.04}, {"member": "the Al interstitial", "note": "At the boundary its lowest form is Al on Ru, Al on Ru and what that has displaced, which in r²SCAN is 0.46 eV under the lowest listed one with no antisite. In the perfect crystal its lowest form is Al on Ru and what that has displaced, which in r²SCAN is 0.44 eV under the lowest listed one with no antisite. For the Al interstitial, at the boundary: its lowest form has an atom on another element's site, and might come apart. For the Al interstitial, in the perfect crystal: its lowest form has an atom on another element's site, and might come apart. For the Al interstitial, in the perfect crystal: its route in any direction passes a form with an atom on another element's site, and such routes weren't sought systematically.", "r²SCAN": -2.44, "PBEsol": -2.75, "RPBE": -2.45}, {"member": "the Ru interstitial", "r²SCAN": -1.98, "PBEsol": -2.43, "RPBE": -2.1}], "agreement": {"margin": 0.05, "all methods": {"on_each_member's_sign": {"agree": 7, "disagree": 0, "too_close_to_tell": 1}, "on_each_pair's_order": {"agree": 26, "disagree": 0, "too_close_to_tell": 2}}, "PBEsol against r²SCAN": {"on_each_member's_sign": {"agree": 7, "disagree": 0, "too_close_to_tell": 1}, "on_each_pair's_order": {"agree": 26, "disagree": 0, "too_close_to_tell": 2}, "mean_difference": -0.144, "mean_absolute_difference_as_percent_of_the_mean_size": 14.7, "mean_absolute_difference_in_changes_between_members_as_percent_of_their_mean_size": 16.6}, "RPBE against r²SCAN": {"on_each_member's_sign": {"agree": 7, "disagree": 0, "too_close_to_tell": 1}, "on_each_pair's_order": {"agree": 26, "disagree": 0, "too_close_to_tell": 2}, "mean_difference": -0.04, "mean_absolute_difference_as_percent_of_the_mean_size": 5.6, "mean_absolute_difference_in_changes_between_members_as_percent_of_their_mean_size": 6.9}}}]}